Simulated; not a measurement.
{"formula": "LaBS3", "space_group": "Pna2_1", "property": "lattice thermal conductivity", "of": {"temperature_K": 300}, "method": {"name": "the phonons' Boltzmann equation with three-phonon, four-phonon and isotope scattering, and wave-like tunnelling between branches, on forces from r²SCAN", "program": "The DFT code, phono3py 4.13 and FourPhonon 1.3, with our own scripts for the force constants", "known_error": "In our test of r²SCAN near 300 K on 44 crystals that are bonded in three dimensions, it lay typically 13% above single crystals' measured values and 50% above polycrystals', and one in ten was off by a factor of 2."}, "notes": ["The crystal is taken as perfectly ordered, and any mixing of its elements on one kind of site, as in a solid solution, would usually lower the conductivity, and greatly if their masses differ widely.", "The conductivity is a mean over directions, for the perfect lattice as it is at 0 K, whether or not that survives to this temperature.", "The force constants were fitted to the forces in 70 randomly displaced supercells, with Born charges found by perturbation theory with r²SCAN.", "The strongest bonds set the cubic forces' share, which says little of a loosely held atom.", "The carriers' medians are weighted by the heat that each mode carries, and that of the free path needn't be the product of the other two. These medians follow whichever modes still carry the heat, so more scattering can raise them.", "Branches are counted from the lowest at each wavevector.", "The phonons' mesh has 315 wavevectors, and a listed mode's share of the heat is that of all its equivalent wavevectors together. The modes nearest Γ also stand for the longer waves that the mesh misses, so their shares, and those of the lowest frequencies, depend on the mesh.", "Tunnelling between branches is in the conductivity, and is left out of the shares of the heat and of the medians.", "An element's sites are numbered in the order in which the structure lists them.", "Wavevectors q are in the reciprocal axes of the conventional cell.", "The remaining notes are on the crystal's structure and ground state.", "The gap in r²SCAN is typically 20 to 30% too narrow, by our tests."], "structure": {"cell": {"a": 7.805, "b": 6.04, "c": 9.033}, "sites": [["La", "4a", 0.1138, 0.0738, 0], ["B", "4a", 0.1479, 0.5939, 0.1719], ["S", "4a", 0.0052, 0.5896, 0.0149], ["S", "4a", 0.1719, 0.8347, 0.2917], ["S", "4a", 0.2034, 0.8659, 0.7037]], "relaxed_in": "r²SCAN", "starting_structure": "a guess, made by putting other elements into another crystal's structure, and relaxing or resizing it with learned potentials"}, "values": {"conductivity_W_per_m_K": 1.6, "conductivity_by_axis_W_per_m_K": {"a": 1.1, "b": 1.6, "c": 2.1}, "isotopically_pure_conductivity_W_per_m_K": 1.6, "conductivity_in_100_nm_grains_W_per_m_K": 1.2, "conductivity_by_axis_within_one_100_nm_grain_W_per_m_K": {"a": 0.85, "b": 1.2, "c": 1.5}, "frequency_below_which_heat_is_carried_in_100_nm_grains_cm-1": {"50%": 46, "90%": 117}, "percent_of_heat_by_the_lowest_three_branches_in_100_nm_grains": 69, "lattice_thermal_diffusivity_mm2_per_s": 1.0, "isochoric_heat_capacity_MJ_per_m3_K": 1.6, "heat_carriers": {"median_free_path_nm": 29, "median_speed_km_per_s": 2.5, "median_lifetime_ps": 9.6, "percent_of_heat_capacity_that_carries_half_the_heat": 0.49}, "frequency_below_which_heat_is_carried_cm-1": {"50%": 41, "90%": 101}, "percent_of_heat_by_frequency_cm-1": {"0 to 20": 12, "20 to 40": 33, "40 to 60": 30, "60 to 80": 8, "80 to 100": 7, "100 to 120": 3, "120 to 140": 2, "over 140": 4}, "percent_of_heat_by_branch": {"1": 22, "2": 27, "3": 28, "4": 3, "5": 2, "6": 2, "7 to 60": 17}, "modes_that_carry_the_most_heat": [{"branch": 3, "at": "q = (0, 0, 1/5)", "equivalent_wavevectors": 2, "frequency_cm-1": 36, "speed_km_per_s": 4.6, "lifetime_ps": 23, "percent_of_heat": 4.7}, {"branch": 3, "at": "q = (1/7, 1/9, 1/5)", "equivalent_wavevectors": 8, "frequency_cm-1": 54, "speed_km_per_s": 4.2, "lifetime_ps": 8.7, "percent_of_heat": 3.8}, {"branch": 2, "at": "q = (0, 1/9, 0)", "equivalent_wavevectors": 2, "frequency_cm-1": 19, "speed_km_per_s": 3.1, "lifetime_ps": 52, "percent_of_heat": 3.6}, {"branch": 3, "at": "q = (1/7, 0, 1/5)", "equivalent_wavevectors": 4, "frequency_cm-1": 46, "speed_km_per_s": 4.3, "lifetime_ps": 13, "percent_of_heat": 3.5}, {"branch": 3, "at": "q = (0, 1/9, 1/5)", "equivalent_wavevectors": 4, "frequency_cm-1": 47, "speed_km_per_s": 4.6, "lifetime_ps": 11, "percent_of_heat": 3.3}, {"branch": 2, "at": "q = (0, 0, 1/5)", "equivalent_wavevectors": 2, "frequency_cm-1": 22, "speed_km_per_s": 3.0, "lifetime_ps": 38, "percent_of_heat": 3.2}, {"branch": 3, "at": "q = (1/7, 1/9, 0)", "equivalent_wavevectors": 4, "frequency_cm-1": 41, "speed_km_per_s": 4.4, "lifetime_ps": 12, "percent_of_heat": 3.0}, {"branch": 2, "at": "q = (1/7, 0, 1/5)", "equivalent_wavevectors": 4, "frequency_cm-1": 27, "speed_km_per_s": 2.8, "lifetime_ps": 23, "percent_of_heat": 2.5}], "heat_capacity_weighted_anharmonic_linewidth_percent_of_frequency": 2.2, "cubic_forces_at_classical_thermal_displacements_percent_of_harmonic": 17, "four_phonon_percent_of_heat_carrying_phonons_scattering": 6, "tunnelling_percent_of_conductivity": 11}, "ground_state": {"method": "r²SCAN", "program": "dft", "energy_above_hull_meV_per_atom": 0, "magnetic_order": "none"}, "notes_on_the_results": {"notes": ["The conductivity would be 6% higher without four-phonon scattering, and unchanged in the relaxation-time approximation.", "Our own correction for the longest sound waves, which phono3py's mesh samples poorly, gives 16% of the conductivity.", "The grains' walls are taken to scatter every phonon. The conductivity in grains includes 0.18 W/(m K) of tunnelling, which was calculated again with the walls' scattering added to the modes' widths. The values by axis within one grain include tunnelling.", "Tunnelling isn't calculated again for the mean values without four-phonon scattering and with one isotope of each element, but is held at 0.18 W/(m K).", "By the fitted force constants, the lowest optical mode at Γ is 72 cm⁻¹, with 90% of its kinetic energy on La; and the lowest mode of the waves that double the cell, at q = (1/2, 0, 0), is 49 cm⁻¹, moving the atoms mostly along b, with 71% of its kinetic energy on La and 27% on S (12% on S3). A mode can be low because its atoms are heavy, so these shares needn't show which atom is held most loosely.", "A separate calculation of its harmonic spectrum, by frozen waves, found no imaginary mode at its own wavevectors."]}, "run_times": {"this_property": ["Drawing of randomly displaced supercells: 2 s on 4 vCPUs (AMD EPYC).", "r²SCAN single point, 74 runs: from 9 s (60 atoms, 6 k-points) to 35 s (100 atoms, 9 k-points) on 16 vCPUs (AMD EPYC), summing to 22 min.", "r²SCAN DFPT permittivity and Born charges with their ground state (20 atoms, 54 k-points, further k-points of its own for the field's response): 19 s on 16 vCPUs (AMD EPYC).", "phono3py and FourPhonon, phonon Boltzmann transport with three-phonon scattering and randomly sampled four-phonon processes, after a fit of force constants to given forces (20 atoms, 315 three-phonon q-points): 5.7 min on 16 vCPUs (AMD EPYC).", "Together these used 7.5 vCPU-hours."]}}